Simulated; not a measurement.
{"formula": "ZrMn3Pt12", "space_group": "P4/mmm", "property": "magnetocrystalline anisotropy and orbital moments", "method": {"name": "r²SCAN with spin–orbit coupling, in the projected form, by second variation, summed by tetrahedra", "program": "dft", "known_error": "On 20 ferromagnetic metals in our tests, given their measured structures and orders, it had the measured easy direction for 16 and the anisotropy constant within a factor of two for 10, but another order can reverse its sign. r²SCAN has no unique form for spins that can tilt. On 60 random magnets with small cells, in the DFT code but with smearing, older PAW data and coarser k-meshes, the spin–orbit part in its multicollinear form, which we trust less, differed from the projected form's by a median of 21%, and had the other sign for 6. In the projected form, second variation came within 10% of self-consistent runs for 56 of the 58 of those that had both."}, "notes": ["With so heavy an element, second variation can be a third off a self-consistent result.", "The anisotropy is for 0 K, and includes the dipolar energy. We haven't tested the orbital moments against measurements.", "An element's sites are numbered as they come in the structure.", "The remaining notes are on the crystal's structure and ground state.", "r²SCAN can give a metal moments that are too large, or that the real one lacks, and can choose the wrong order."], "values": {"anisotropy_constant_MJ_per_m3": -0.27, "anisotropy_energy_meV_per_magnetic_atom": -0.14, "easy_plane_at_right_angles_to": "c", "direction_is_clear_of_the_k_point_error": true, "field_that_turns_it_out_of_the_plane_T": 1.0, "spin_magnetisation_T": 0.66, "orbital_moments_μB": {"spins along c": {"Zr": 0.008, "Mn1": 0.022, "Mn2": 0.023, "Pt1": 0.009, "Pt2": 0.036, "Pt3": 0.012, "Pt4": 0.011, "Pt5": 0.022}, "spins along a": {"Zr": 0.009, "Mn1": 0.021, "Mn2": 0.022, "Pt1": 0.009, "Pt2": 0.033, "Pt3": -0.002, "Pt4": 0.011, "Pt5": 0.023}}}, "structure": {"cell": {"a": 3.946, "c": 15.72}, "sites": [["Zr", "1a", 0, 0, 0], ["Mn", "1b", 0, 0, 0.5], ["Mn", "2g", 0, 0, 0.2555], ["Pt", "1c", 0.5, 0.5, 0], ["Pt", "1d", 0.5, 0.5, 0.5], ["Pt", "2h", 0.5, 0.5, 0.2531], ["Pt", "4i", 0, 0.5, 0.129], ["Pt", "4i", 0, 0.5, 0.3771]], "relaxed_in": "r²SCAN", "starting_structure": "a guess, made by putting other elements into another crystal's structure, and relaxing or resizing it with learned potentials"}, "ground_state": {"method": "r²SCAN", "program": "dft", "energy_above_hull_meV_per_atom": 5, "magnetic_order": "ferromagnetic"}, "notes_on_the_results": {"notes": ["Spin–orbit coupling is added to the collinear state by second variation. In r²SCAN the spin moments within atomic spheres are Mn1 4.06, Mn2 4.12, Pt1 0.03, Pt2 0.24, Pt3 0.14, Pt4 0.09, Pt5 0.22 μB.", "The spins lie in the plane at right angles to c. Along c they cost 0.137 meV per magnetic atom more, so K = −0.269 MJ/m³, to within about 0.096 from the k-points and how they are summed.", "In meV per magnetic atom, the energy along a less that along c is made of −0.173 from spin–orbit coupling in second variation with smearing, +0.065 from removing the smearing and −0.028 from the dipolar fields between the atoms (without a sample's shape). Half the change in each element's spin–orbit energy is Zr +0.005, Mn +0.070, Pt −0.307. That splits what two elements cause together equally between them, and would add up to the first part if second order were exact. Here the shares add up to −0.232, which is far from it, so they are at best a rough guide to which element causes the anisotropy.", "Orbital moments are means over a site's atoms, projected on orthogonalised (Löwdin) atomic orbitals, in second variation, and positive where parallel to the atom's spin.", "As a magnet it has no easy axis, and so no magnetic hardness.", "The dipolar part is summed over the spin density of the run without spin–orbit coupling. It leaves out each atom's field on itself, taking an atom to be all the points that lie nearest to it.", "In its projected form, r²SCAN sees the spin density only along the direction that is being tested, so a tilt of the spins away from that direction has no exchange field.", "The finest k-mesh has 5,400 points. The directions' energies are summed on it by tetrahedra, which have no smearing but converge more slowly with the k-mesh. The density, the spin and orbital moments and the elements' shares have a Gaussian smearing of 0.1 eV. The PAW data and the cutoff, of 627 eV, are the defaults of the DFT code."]}, "run_times": {"this_property": ["r²SCAN single point (16 atoms, 200 k-points, spin-polarised): 70 s on 8 vCPUs (Intel Xeon).", "NumPy and SciPy, dipolar sum over the spin density: 16 s on 8 vCPUs (Intel Xeon).", "r²SCAN single point with force-theorem magnetic anisotropy, continued from the converged state, 2 runs (16 atoms, 200 k-points, spin-polarised): 10 min (1,600-point k-mesh for the non-self-consistent bands) and 22 min (5,400-point k-mesh for the non-self-consistent bands) on 8 vCPUs (Intel Xeon).", "Together these used 4.4 vCPU-hours."]}}